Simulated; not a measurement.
{"formula": "SrMnAl9", "space_group": "P6_3/mmc", "property": "altermagnetism and spin splitting", "method": {"name": "r²SCAN", "program": "dft", "known_error": "Its classing of a given order agreed with a second analysis for all 137 antiferromagnets in our tests, so it is as sure as the calculated order and structure."}, "notes": ["The remaining notes are on the crystal's structure and ground state.", "r²SCAN can give a metal moments that are too large, or that the real one lacks, and can choose the wrong order."], "caution": "The crystal's structure or ground state is in some doubt; see the notes after the results.", "values": {"is_altermagnet": false, "largest_spin_moment_within_a_sphere_μB": 1.89}, "structure": {"cell": {"a": 7.443, "c": 8.356}, "sites": [["Sr", "2b", 0, 0, 0.25], ["Mn", "2c", "1/3", "2/3", 0.25], ["Al", "6h", 0.5283, 0.0566, 0.25], ["Al", "12k", 0.2099, 0.4198, 0.0207]], "relaxed_in": "r²SCAN", "starting_structure": "a guess, made by putting other elements into a known structure and scaling its cell"}, "ground_state": {"method": "r²SCAN", "program": "dft", "energy_above_hull_meV_per_atom": 52, "magnetic_order": "antiferromagnetic"}, "notes_on_the_results": {"notes": ["In the calculated order, spins are opposed in half of the Mn–Mn pairs at 5.99 Å and in none at 7.44 Å. The real crystal's pattern can be another.", "It isn't an altermagnet, since a translation takes one spin's atoms to the other's, which makes the two spins' bands the same at every k-point. None of the orders that were searched is one.", "The remaining notes are on the crystal's structure and ground state.", "In its magnetic order, a distortion shifts atoms by up to 0.07 Å, which is averaged out in the structure that is given."]}}